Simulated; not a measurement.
{"material": "P4/mmm NbIr(101) on R3m Sb₂TeSe₂(0001)", "family": "metals on semiconductors and insulators", "design": {"substrate": "Sb2TeSe2", "film": "NbIr", "fit": 1}, "method": "One abrupt interface between two stoichiometric slabs in vacuum, at 0 K, with the film strained to the substrate. Indices are on the axes of each space group's standard setting. Each crystal was relaxed beforehand in r²SCAN+rVV10 in VASP. The learned potential PET-MAD ranked its faces and endings, and with D3 chose the arrangement, and but for magnetic metals and some other magnets set the film's thinning and inner displacements and each slab's far face, which DFT holds as they are. r²SCAN+rVV10 in our DFT code (PAW, 480 eV, dipole correction) relaxed up to 6 Å on each side of the interface, and the same atoms of each slab alone, for up to three pairs of endings. The values are those of the pair with the highest work of separation less the cost of its two cuts, which is the potential's less what the bare slabs gain in DFT. Band edges are those of the unstrained bulk crystals in HSE06, plus any spin–orbit shift, lined up by the atoms' potentials in each slab's middle, and followed to the interface along any field there. The spin–orbit shifts of Sb₂TeSe₂ are HSE06's own, on that build. They're how far the whole zone's edges move, against the mean potential, when the coupling is turned on. A bare slab's levels follow its field only until a band edge reaches the Fermi level, but the dipole follows it all the way, as the joined cell's levels do.", "check_against_measurements": {"summary": "The barriers were compared with published measurements on 249 pairs, whatever face was measured and with a pair's two barriers related by its measured gap, and were 0.45 eV off for electrons and 0.53 for holes (root mean square), with the largest misses on wide gaps. Their differences between two substrates under one metal beat predicting none, though for electrons only narrowly without the gaps of over 5 eV, but those between two metals on one substrate didn't: they were 0.44 eV off against 0.38, though 70% of those measured at 0.2 eV or more had the right sign. The works were compared with those of 62 pairs, mostly from liquid drops on ceramics or glass and then raised by 28% (the median by which the solid metals' calculated surface energies exceed their liquids' measured surface tensions), and were 0.76 J/m² too high on average, most of all on nitrides, SiC and diamond, and their differences were worse than predicting none (1.04 against 0.54 J/m²). The dipole is unchecked. Where two metals' barriers were calculated to differ by 0.65 eV or more, the measured difference was typically a third of that, so a ranking of metals is the calculation's, and may not hold in real contacts. The 25 electron barriers that were calculated at 0.6 eV or less, with 1.5 eV or more for holes, were 0.5 eV too low on average. About a fifth of the library was added after this comparison: most of its magnets, ordered alloys and semimetals, every crystal of over 24 atoms, and those with Pr, Nd or a noble gas. Eleven electron barriers with those metals, seven of them Cr's, were then 0.77 eV off, or 0.43 without Cr on BN, which was 2.2 eV too low. Three more were stopped unfinished.", "properties": {"electron barrier": {"bar": "missed, with an error in a change of substrate of 0.63 eV, against a bar of 0.40 and 1.31 for predicting no change", "least_change_taken_as_resolved": "0.65 eV"}, "hole barrier": {"bar": "missed, with an error in a change of substrate of 0.80 eV, against a bar of 0.40 and 1.71 for predicting no change", "least_change_taken_as_resolved": "0.8 eV"}}, "failed": {"a barrier's change between two metals on one substrate": "an error of 0.44 eV, against a bar of 0.40 and 0.38 for predicting no change", "work of separation": "an error in a change of 1.04 J/m², against a bar of 0.45 and 0.54 for predicting no change"}}, "known_limit": "Against measurements of liquid metals on crystals with a gap, this method's works of separation did worse than predicting no change. They are those of ideal, clean faces, and can be many times the measured ones, above all on diamond, SiC and nitrides. Our DFT code often warns that a k-mesh, which is shifted off Γ, lacks the crystal's symmetry. For 107 bulk crystals with that warning, the HSE06 gaps were within 0.1 eV of VASP's. Its effect on the slabs is untested.", "warnings": ["Nothing tests how far the two crystals would react in time, or whether this interface could be grown. Other faces, endings or oxygen contents can give very different values."], "caution": "Some of these results are doubtful; see the notes after them.", "substrate": {"formula": "Sb2TeSe2", "space_group": "R3m", "lattice_lengths_A": [4.113, 4.113, 29.757], "face": "(0001)", "cells_in_the_ending": 1, "outer_planes_before_relaxing": "Te, Sb at 1.8 Å", "on_the_relaxed_bare_face": "each element's outermost atom lies at a depth of 0.0 Å for Te, 1.8 Å for Sb and 3.6 Å for Se", "hse06_gap_eV": 0.33, "r2scan_rvv10_gap_without_spin_orbit_coupling_eV": 0.57, "spin_orbit_coupling_included": true, "bare_ionisation_energy_eV": null, "bare_electron_affinity_eV": null}, "film": {"formula": "NbIr", "space_group": "P4/mmm", "lattice_lengths_A": [2.853, 2.853, 3.857], "face": "(101)", "cells_in_the_ending": 1, "outer_planes_before_relaxing": "NbIr, NbIr at 2.3 Å", "on_the_relaxed_bare_face": "each element's outermost atom lies at a depth of 0.0 Å for Nb and 0.3 Å for Ir", "note": "The lattice lengths are the unstrained crystal's, and the bare levels the strained film's.", "bare_work_function_eV": 4.35}, "fit": "8 cells of NbIr(101) on 7 of Sb₂TeSe₂(0001), with [1-1-1] along [41-50], in 102.6 Å² and 201 atoms; the film is strained by −1.8% and −4.6% in the plane and +2.6% along its normal", "values": {"electron_barrier_eV": null, "hole_barrier_eV": null, "work_of_separation_J_per_m2": 1.5, "shortest_distance_across_A": 2.65, "interface_dipole_eV": null}, "standard_errors": {"electron_barrier_eV": null, "hole_barrier_eV": null, "interface_dipole_eV": null}, "definitions": {"electron_barrier_eV": "The substrate's conduction edge less the Fermi level.", "hole_barrier_eV": "The Fermi level less the substrate's valence edge.", "work_of_separation_J_per_m2": "The energy to part the interface into two relaxed slabs, with the film still strained.", "shortest_distance_across_A": "The shortest distance between an atom of the substrate and one of the film.", "interface_dipole_eV": "How far joining raises the film's levels against the substrate's, from where a common vacuum level puts them.", "standard_errors": "Rough allowances for tied endings, a field in a slab, charge in r²SCAN's bands or a semimetal's gap on the k-mesh. They aren't statistical, and leave out the method's own error."}, "search": ["the learned potential PET-MAD, with D3's dispersion, relaxed 32 placings, and has a work of separation of 1.55 J/m² for this one", "Sb₂TeSe₂ ends, before relaxing and in one cell of its face, in Te, Sb at 1.8 Å", "NbIr ends, before relaxing and in one cell of its face, in NbIr, NbIr at 2.3 Å", "NbIr's (101) is (111) on the fcc-like axes that are often used for it"], "other_endings": [], "bonding": "shortest distance across 2.65 Å (Ir–Te, the film's atom first); contacts within 1.17 times their covalent radii and 0.7 Å of both atoms' shortest: Ir–Te 6.8 per nm² at 2.65–2.83 Å, Nb–Te 12.7 per nm² at 2.78–3.18 Å", "structure": {"cell_A": [[-2.057, 10.687, 0.0], [-8.227, -7.125, 0.0], [0.0, 0.0, 56.0]], "symbols": "Se Sb Se Sb Te Se Sb Se Sb Te Se Sb Se Sb Te Se Sb Se Sb Te Se Sb Se Sb Te Se Sb Se Sb Te Se Sb Se Sb Te Se Sb Se Sb Te Se Sb Se Sb Te Se Sb Se Sb Te Se Sb Se Sb Te Se Sb Se Sb Te Se Sb Se Sb Te Se Sb Se Sb Te Se Sb Se Sb Te Se Sb Se Sb Te Se Sb Se Sb Te Se Sb Se Sb Te Se Sb Se Sb Te Se Sb Se Sb Te Se Sb Se Sb Te Nb Ir Nb Ir Nb Ir Nb Ir Nb Ir Nb Ir Nb Ir Nb Ir Nb Ir Nb Ir Nb Ir Nb Ir Nb Ir Nb Ir Nb Ir Nb Ir Nb Ir Nb Ir Nb Ir Nb Ir Nb Ir Nb Ir Nb Ir Nb Ir Nb Ir Nb Ir Nb Ir Nb Ir Nb Ir Nb Ir Nb Ir Nb Ir Nb Ir Nb Ir Nb Ir Nb Ir Nb Ir Nb Ir Nb Ir Nb Ir Nb Ir Nb Ir Nb Ir Nb Ir Nb Ir Nb Ir Nb Ir Nb Ir", "substrate_atoms": 105, "positions_from_the_learned_potential_A": [[-6.17, -1.19, 7.04], [-4.11, -0.0, 8.53], [-4.11, -2.37, 10.36], [-6.17, -1.19, 12.21], [-6.17, -3.56, 13.98], [-4.11, -2.37, 16.97], [-6.17, -1.19, 18.48], [-6.17, -3.56, 20.28], [-4.11, -2.37, 22.13], [-6.17, -1.19, 23.9], [-6.17, -3.56, 26.89], [-4.11, -2.37, 28.39], [-6.12, -1.35, 30.37], [-5.17, 7.05, 32.35], [-3.95, -2.31, 35.03], [-8.22, 2.37, 7.04], [-6.17, 3.56, 8.53], [-6.16, 1.19, 10.36], [-8.23, 2.37, 12.21], [-8.23, 0.0, 13.98], [-6.17, 1.19, 16.97], [-8.23, 2.37, 18.48], [-8.23, 0.0, 20.28], [-6.17, 1.19, 22.13], [-8.23, 2.37, 23.9], [-8.23, 0.0, 26.89], [-6.17, 1.19, 28.39], [-8.28, 2.47, 30.3], [-3.8, 0.69, 33.17], [-6.13, 1.25, 34.74], [-4.11, 2.37, 7.04], [-2.05, 3.56, 8.53], [-2.05, 1.19, 10.36], [-4.11, 2.37, 12.21], [-4.11, 0.0, 13.98], [-2.06, 1.19, 16.97], [-4.11, 2.37, 18.48], [-4.11, 0.0, 20.28], [-2.06, 1.19, 22.13], [-4.11, 2.37, 23.9], [-4.11, 0.0, 26.89], [-2.06, 1.19, 28.39], [-4.12, 2.36, 29.97], [-10.28, 3.55, 31.66], [-1.5, 1.21, 34.75], [-6.17, 5.94, 7.04], [-4.11, 7.12, 8.53], [-4.11, 4.75, 10.36], [-6.17, 5.94, 12.21], [-6.17, 3.56, 13.98], [-4.11, 4.75, 16.97], [-6.17, 5.94, 18.48], [-6.17, 3.56, 20.28], [-4.11, 4.75, 22.13], [-6.17, 5.94, 23.9], [-6.17, 3.56, 26.89], [-4.11, 4.75, 28.39], [-6.16, 5.94, 30.03], [-3.12, 3.33, 32.18], [-3.51, 4.98, 34.96], [-8.22, -4.75, 7.04], [-6.17, -3.56, 8.53], [-8.22, 4.75, 10.36], [-8.23, -4.75, 12.21], [-10.28, 3.56, 13.98], [-8.23, 4.75, 16.97], [-8.23, -4.75, 18.48], [-10.28, 3.56, 20.28], [-8.23, 4.75, 22.13], [-8.23, -4.75, 23.9], [-10.28, 3.56, 26.89], [-8.23, 4.75, 28.39], [-8.29, -4.78, 30.08], [-5.71, 4.31, 33.07], [-8.37, 5.02, 34.75], [-2.05, 5.94, 7.04], [-8.22, -0.0, 8.53], [-8.22, -2.37, 10.36], [-2.06, 5.94, 12.21], [-2.06, 3.56, 13.98], [-8.23, -2.37, 16.97], [-2.06, 5.94, 18.48], [-2.06, 3.56, 20.28], [-8.23, -2.37, 22.13], [-2.06, 5.94, 23.9], [-2.06, 3.56, 26.89], [-8.23, -2.37, 28.39], [-1.93, 6.04, 30.38], [-6.02, -3.5, 31.99], [-8.05, -2.41, 33.96], [-2.05, -1.19, 7.04], [-10.28, 3.56, 8.53], [-2.05, 8.31, 10.36], [-2.06, -1.19, 12.21], [-4.11, 7.12, 13.98], [-2.06, 8.31, 16.97], [-2.06, -1.19, 18.48], [-4.11, 7.12, 20.28], [-2.06, 8.31, 22.13], [-2.06, -1.19, 23.9], [-4.11, 7.12, 26.89], [-2.06, 8.31, 28.39], [-1.97, -1.09, 30.28], [-8.36, -0.14, 32.17], [-1.76, 8.59, 34.11], [-1.26, 2.76, 48.96], [-1.78, 5.43, 48.76], [-2.82, 4.56, 46.47], [-8.5, -3.43, 46.66], [-3.93, 5.84, 44.17], [-1.36, 4.95, 44.17], [-1.94, 3.54, 41.81], [-2.45, 6.21, 41.81], [-3.05, 4.86, 39.57], [-8.71, -3.18, 39.23], [-1.56, 3.13, 36.81], [-2.03, 5.75, 37.33], [-6.41, 4.54, 48.96], [-4.86, -3.48, 48.76], [-5.91, -4.35, 46.47], [-5.41, 5.47, 46.66], [-7.02, -3.06, 44.17], [-6.5, 6.73, 44.17], [-7.08, 5.32, 41.81], [-5.54, -2.7, 41.81], [-6.18, -4.13, 39.57], [-5.62, 5.72, 39.28], [-6.62, 4.83, 36.88], [-5.14, -3.17, 37.35], [-7.43, -2.59, 48.96], [-7.95, 0.08, 48.76], [-8.99, -0.78, 46.47], [-6.44, -1.65, 46.66], [-1.88, 7.62, 44.17], [-7.53, -0.39, 44.17], [-8.11, -1.8, 41.81], [-8.62, 0.87, 41.81], [-9.21, -0.46, 39.57], [-6.65, -1.43, 39.28], [-7.71, -2.25, 36.83], [-8.21, 0.39, 37.28], [-2.29, 8.1, 48.96], [-0.75, 0.08, 48.76], [-1.79, -0.78, 46.47], [-9.52, 1.91, 46.66], [-2.9, 0.5, 44.17], [-2.39, 10.29, 44.17], [-2.97, 8.88, 41.81], [-1.42, 0.87, 41.81], [-2.02, -0.43, 39.59], [-9.76, 2.2, 39.2], [-2.55, 8.4, 36.82], [-0.97, 0.33, 37.26], [-4.35, 6.32, 48.96], [-2.8, -1.7, 48.76], [-3.85, -2.57, 46.47], [-3.35, 7.25, 46.66], [-4.96, -1.28, 44.17], [-4.45, 8.51, 44.17], [-5.02, 7.1, 41.81], [-3.48, -0.91, 41.81], [-4.11, -2.29, 39.57], [-3.57, 7.53, 39.3], [-4.6, 6.68, 36.91], [-3.06, -1.34, 37.37], [-5.38, -0.8, 48.96], [-5.89, 1.86, 48.76], [-6.94, 1.0, 46.47], [-4.38, 0.13, 46.66], [-8.05, 2.28, 44.17], [-5.48, 1.39, 44.17], [-6.05, -0.02, 41.81], [-6.57, 2.65, 41.81], [-7.19, 1.26, 39.53], [-4.6, 0.38, 39.19], [-5.64, -0.56, 36.83], [-6.19, 2.23, 37.27], [-8.46, 2.76, 48.96], [-6.92, -5.26, 48.76], [-7.96, -6.13, 46.47], [-7.47, 3.69, 46.66], [-0.85, 2.28, 44.17], [-8.56, 4.95, 44.17], [-9.14, 3.54, 41.81], [-7.6, -4.48, 41.81], [-8.21, -5.83, 39.53], [-7.68, 3.92, 39.13], [-8.74, 3.01, 36.72], [-7.24, -4.87, 37.23], [-3.32, 0.98, 48.96], [-3.83, 3.65, 48.76], [-4.88, 2.78, 46.47], [-2.33, 1.91, 46.66], [-5.99, 4.06, 44.17], [-3.42, 3.17, 44.17], [-4.0, 1.76, 41.81], [-4.51, 4.43, 41.81], [-5.15, 3.03, 39.59], [-2.56, 2.18, 39.15], [-3.63, 1.29, 36.79], [-4.09, 3.93, 37.34]], "relaxed_positions_A": [[-6.17, -1.19, 7.04], [-4.11, -0.0, 8.53], [-4.11, -2.37, 10.36], [-6.17, -1.19, 12.21], [-6.17, -3.56, 13.98], [-4.11, -2.37, 16.97], [-6.17, -1.19, 18.48], [-6.17, -3.56, 20.28], [-4.11, -2.37, 22.13], [-6.17, -1.19, 23.9], [-6.17, -3.56, 26.89], [-4.11, -2.37, 28.39], [-6.1, -1.33, 30.41], [-5.11, 7.07, 32.34], [-3.97, -2.33, 35.05], [-8.22, 2.37, 7.04], [-6.17, 3.56, 8.53], [-6.16, 1.19, 10.36], [-8.23, 2.37, 12.21], [-8.23, 0.0, 13.98], [-6.17, 1.19, 16.97], [-8.23, 2.37, 18.48], [-8.23, 0.0, 20.28], [-6.17, 1.19, 22.13], [-8.23, 2.37, 23.9], [-8.23, 0.0, 26.89], [-6.17, 1.19, 28.39], [-8.27, 2.48, 30.3], [-3.75, 0.7, 33.18], [-6.1, 1.24, 34.78], [-4.11, 2.37, 7.04], [-2.05, 3.56, 8.53], [-2.05, 1.19, 10.36], [-4.11, 2.37, 12.21], [-4.11, 0.0, 13.98], [-2.06, 1.19, 16.97], [-4.11, 2.37, 18.48], [-4.11, 0.0, 20.28], [-2.06, 1.19, 22.13], [-4.11, 2.37, 23.9], [-4.11, 0.0, 26.89], [-2.06, 1.19, 28.39], [-4.13, 2.33, 29.98], [-10.27, 3.59, 31.6], [-1.45, 1.19, 34.81], [-6.17, 5.94, 7.04], [-4.11, 7.12, 8.53], [-4.11, 4.75, 10.36], [-6.17, 5.94, 12.21], [-6.17, 3.56, 13.98], [-4.11, 4.75, 16.97], [-6.17, 5.94, 18.48], [-6.17, 3.56, 20.28], [-4.11, 4.75, 22.13], [-6.17, 5.94, 23.9], [-6.17, 3.56, 26.89], [-4.11, 4.75, 28.39], [-6.17, 5.93, 30.05], [-3.04, 3.33, 32.16], [-3.44, 4.94, 35.02], [-8.22, -4.75, 7.04], [-6.17, -3.56, 8.53], [-8.22, 4.75, 10.36], [-8.23, -4.75, 12.21], [-10.28, 3.56, 13.98], [-8.23, 4.75, 16.97], [-8.23, -4.75, 18.48], [-10.28, 3.56, 20.28], [-8.23, 4.75, 22.13], [-8.23, -4.75, 23.9], [-10.28, 3.56, 26.89], [-8.23, 4.75, 28.39], [-8.29, -4.77, 30.11], [-5.6, 4.33, 33.04], [-8.31, 5.08, 34.79], [-2.05, 5.94, 7.04], [-8.22, -0.0, 8.53], [-8.22, -2.37, 10.36], [-2.06, 5.94, 12.21], [-2.06, 3.56, 13.98], [-8.23, -2.37, 16.97], [-2.06, 5.94, 18.48], [-2.06, 3.56, 20.28], [-8.23, -2.37, 22.13], [-2.06, 5.94, 23.9], [-2.06, 3.56, 26.89], [-8.23, -2.37, 28.39], [-1.92, 6.05, 30.46], [-5.96, -3.5, 31.95], [-8.03, -2.41, 33.98], [-2.05, -1.19, 7.04], [-10.28, 3.56, 8.53], [-2.05, 8.31, 10.36], [-2.06, -1.19, 12.21], [-4.11, 7.12, 13.98], [-2.06, 8.31, 16.97], [-2.06, -1.19, 18.48], [-4.11, 7.12, 20.28], [-2.06, 8.31, 22.13], [-2.06, -1.19, 23.9], [-4.11, 7.12, 26.89], [-2.06, 8.31, 28.39], [-1.97, -1.08, 30.31], [-8.36, -0.14, 32.25], [-1.76, 8.62, 34.14], [-1.31, 2.77, 48.97], [-1.83, 5.44, 48.77], [-2.87, 4.57, 46.48], [-8.55, -3.42, 46.67], [-3.98, 5.86, 44.17], [-1.41, 4.97, 44.17], [-1.99, 3.55, 41.82], [-2.5, 6.23, 41.82], [-3.06, 4.83, 39.61], [-8.73, -3.2, 39.25], [-1.61, 3.14, 36.79], [-2.06, 5.73, 37.35], [-6.46, 4.55, 48.97], [-4.91, -3.46, 48.77], [-5.96, -4.33, 46.48], [-5.46, 5.49, 46.67], [-7.07, -3.05, 44.17], [-6.55, 6.75, 44.17], [-7.13, 5.34, 41.82], [-5.59, -2.68, 41.82], [-6.2, -4.15, 39.58], [-5.63, 5.7, 39.31], [-6.71, 4.78, 37.04], [-5.14, -3.18, 37.35], [-7.48, -2.57, 48.97], [-8.0, 0.1, 48.77], [-9.04, -0.77, 46.48], [-6.49, -1.64, 46.67], [-1.93, 7.64, 44.17], [-7.58, -0.38, 44.17], [-8.16, -1.79, 41.82], [-8.67, 0.88, 41.82], [-9.24, -0.5, 39.59], [-6.67, -1.45, 39.29], [-7.74, -2.25, 36.88], [-8.23, 0.39, 37.31], [-2.34, 8.12, 48.97], [-0.8, 0.1, 48.77], [-1.84, -0.77, 46.48], [-9.57, 1.92, 46.67], [-2.95, 0.51, 44.17], [-2.44, 10.31, 44.17], [-3.02, 8.9, 41.82], [-1.47, 0.88, 41.82], [-2.03, -0.46, 39.62], [-9.78, 2.18, 39.22], [-2.54, 8.37, 36.89], [-0.97, 0.28, 37.26], [-4.4, 6.34, 48.97], [-2.85, -1.68, 48.77], [-3.9, -2.55, 46.48], [-3.4, 7.27, 46.67], [-5.01, -1.27, 44.17], [-4.5, 8.53, 44.17], [-5.07, 7.12, 41.82], [-3.53, -0.9, 41.82], [-4.12, -2.31, 39.61], [-3.6, 7.5, 39.29], [-4.62, 6.64, 36.91], [-3.09, -1.37, 37.37], [-5.43, -0.79, 48.97], [-5.94, 1.88, 48.77], [-6.99, 1.01, 46.48], [-4.43, 0.14, 46.67], [-8.1, 2.29, 44.17], [-5.53, 1.4, 44.17], [-6.1, -0.01, 41.82], [-6.62, 2.66, 41.82], [-7.2, 1.21, 39.57], [-4.61, 0.35, 39.2], [-5.67, -0.57, 36.84], [-6.22, 2.2, 37.31], [-8.51, 2.77, 48.97], [-6.97, -5.25, 48.77], [-8.01, -6.11, 46.48], [-7.52, 3.71, 46.67], [-0.9, 2.29, 44.17], [-8.61, 4.97, 44.17], [-9.19, 3.55, 41.82], [-7.64, -4.46, 41.82], [-8.22, -5.85, 39.53], [-7.71, 3.89, 39.24], [-8.77, 2.96, 36.58], [-7.3, -4.85, 37.21], [-3.37, 0.99, 48.97], [-3.88, 3.66, 48.77], [-4.93, 2.79, 46.48], [-2.38, 1.92, 46.67], [-6.04, 4.08, 44.17], [-3.47, 3.19, 44.17], [-4.05, 1.77, 41.82], [-4.56, 4.44, 41.82], [-5.16, 2.99, 39.63], [-2.58, 2.16, 39.14], [-3.65, 1.28, 36.81], [-4.14, 3.94, 37.37]], "largest_force_eV_per_A": 0.063}, "notes_on_the_results": {"warnings": ["The slab of Sb₂TeSe₂ carries a field. The values are less sure for that.", "In the slab of Sb₂TeSe₂, the elements' potentials have shifted from the bulk's by amounts that differ by 0.32 eV, and their mean places its edges.", "Alone, the slab of Sb₂TeSe₂ has states deep in its gap, as a face that isn't fully reconstructed does. Its bare levels, the dipole and the work may therefore be far from a real surface's, and so may the line-up where the crystals hardly bond.", "Spin–orbit coupling may close or invert Sb₂TeSe₂'s gap, so its edges may be out by a few tenths of an eV.", "The joined cell has rearranged, moving an atom of Te in Sb₂TeSe₂ by 1.4 Å, and another search could end elsewhere.", "The comparison with measurements had no search of the whole zone, and took every spin–orbit shift from r²SCAN, so it doesn't test how the edges of Sb₂TeSe₂ are found here."], "why_null": "Values of bare_ionisation_energy_eV, bare_electron_affinity_eV, electron_barrier_eV, hole_barrier_eV and interface_dipole_eV that aren't known to be sound are left out."}, "run_times": ["structure search with the learned potential PET-MAD and D3 (201 atoms): 428 s on 16 vCPUs (AMD EPYC).", "r²SCAN+rVV10 potentials and edges of a bulk crystal in our DFT code (5 atoms): 6 s on 16 vCPUs (AMD EPYC).", "HSE06 band edges of a bulk crystal in our DFT code (5 atoms): 21 s on 16 vCPUs (Intel Xeon).", "r²SCAN+rVV10 relaxation of a slab in our DFT code, 3 runs (96 to 201 atoms): 94 to 758 s each on 16 vCPUs (Intel Xeon).", "r²SCAN+rVV10 single point of a slab in our DFT code (201 atoms): 653 s on 60 vCPUs (Intel Xeon).", "r²SCAN+rVV10 single point of a slab in our DFT code, 2 runs (96 to 105 atoms): 41 to 278 s each on 16 vCPUs (AMD EPYC).", "HSE06 band edges of Sb₂TeSe₂, at listed points and over the zone, in our DFT code (5 atoms): 22 s on 16 vCPUs (Intel Xeon).", "HSE06 band edges of Sb₂TeSe₂ over the zone, without and with spin–orbit coupling, each started from r²SCAN, in our DFT code (5 atoms): 251 s on 16 vCPUs (Intel Xeon)."]}